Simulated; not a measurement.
{"formula": "Mn4Ga11", "space_group": "P-1", "property": "orbital make-up of the electronic states", "method": {"name": "r²SCAN, with Löwdin's projections of the states", "program": "our DFT code", "known_error": "In our tests on 61 crystals, our DFT code and VASP agreed within 0.05 eV on a centre and 1 point on a share nine times in ten, but another choice of orbitals often changes a share by 10 to 60% of itself, and typically moves a centre by 0.1 eV, or by 0.3 for an early metal's d and 0.7 for a metal's p."}, "notes": ["Our DFT code projects the states on free atoms' orbitals, made orthogonal by Löwdin's method, and our own script averages over energy, so counts and shares are approximate.", "A shell's centre is the mean energy of the middle 80% of its filled states, over all its element's atoms, and its marks are the means around their 10% and 90% points. Its count includes its share of the bonds, so a formally empty shell has one too.", "Energies are from the Fermi level, and states are counted down to −12 eV, or −17 for Ga 4s and Ga 4p. A shell may have gaps between its marks, so its centre is a mean and needn't be a level. Weight in a distant band can pull a mark far out, and the centre too.", "Densities of states are of both spins, and are converged to about 5%, except beside narrow peaks and in dips. Those at the Fermi level are averaged over about 0.1 eV, so beside a steep edge they take in its tail.", "The rest of the states lies in shells that aren't named, such as most elements' outer s, or in no orbital, as between the atoms. Most metals' empty p shells aren't projected on, so their neighbours' counts and shares take in part of that weight.", "The remaining notes are on the crystal's structure and ground state.", "r²SCAN can give a metal moments that are too large, or that the real one lacks, and can choose the wrong order."], "values": {"filled_shells": {"Mn 3d": {"electrons_per_atom": 5.8, "centre_eV": -2.63, "lower_mark_eV": -4.4, "upper_mark_eV": -0.8}, "Ga 4s": {"electrons_per_atom": 1.1, "centre_eV": -6.38, "lower_mark_eV": -10.5, "upper_mark_eV": -1.8}, "Ga 4p": {"electrons_per_atom": 2.1, "centre_eV": -4.29, "lower_mark_eV": -9.3, "upper_mark_eV": -0.9}}, "states_at_the_fermi_level_per_eV_per_atom": 0.34, "mean_states_per_eV_per_atom_in_ranges_from_the_fermi_level": {"−1.5 to 0 eV": 0.45, "−0.3 to 0 eV": 0.34, "0 to 0.3 eV": 0.36, "0 to 1.5 eV": 0.47}, "shares_at_the_fermi_level_percent": {"Mn 3d": 44, "Ga 4p": 41, "Ga 4s": 11, "the rest": 4}, "states_at_the_fermi_level_per_eV_per_atom_of_its_element": {"Mn 3d": 0.57, "Ga 4s": 0.053, "Ga 4p": 0.19}}, "structure": {"cell": {"a": 5.126, "b": 5.203, "c": 9.116, "alpha": 87.07, "beta": 75.86, "gamma": 78}, "sites": [["Mn", "2i", 0.2668, 0.6652, 0.1414], ["Mn", "2i", 0.4624, 0.3646, 0.3805], ["Ga", "1a", 0, 0, 0], ["Ga", "2i", 0.0569, 0.517, 0.6273], ["Ga", "2i", 0.1153, -0.0036, 0.6966], ["Ga", "2i", 0.2144, 0.4704, 0.8824], ["Ga", "2i", 0.3696, 0.8709, 0.3829], ["Ga", "2i", 0.4293, 0.1539, 0.1236]], "relaxed_in": "r²SCAN", "starting_structure": "a guess, made by putting other elements into another crystal's structure, and relaxing or resizing it with learned potentials"}, "ground_state": {"method": "r²SCAN", "program": "our DFT code", "energy_above_hull_meV_per_atom": 73, "magnetic_order": "antiferromagnetic"}, "notes_on_the_results": {"notes": ["Within 1.5 eV of the Fermi level the density of states, per eV and atom and averaged over about 0.1 eV, is highest (0.67) at the upper end of that range. Within 1.5 eV of the Fermi level it is lowest (0.33) at −0.10 eV."]}, "run_times": {"this_property": ["Our DFT code, r²SCAN single point with density of states (30 atoms, 120 k-points, 720-point k-mesh for the density of states, spin-polarised): 7.5 min on 16 vCPUs (AMD EPYC)."]}}